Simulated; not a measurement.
{"series": "Local modes of v_O–H_i in θ-Al₂O₃, by charge", "what_changes": "the charge", "about": "These values are gathered from the members' own records, and the series may have further members that aren't given here. A pair of members is compared in the methods that have both. The methods disagree on it if two put it in opposite orders, each by more than any stated margin, and it's otherwise too close to tell if one is within that margin. Signs are counted likewise. A percentage is null where the mean size is within the margin. Agreement between methods doesn't show that they're right.", "quantities": [{"quantity": "the harmonic wavenumber of the highest local vibrational mode of the defect's light atoms and their neighbours, in cm⁻¹", "methods_and_checks": ["Plane-wave PAW DFT in VASP, by finite displacements, in cells of 64 to 224 sites. Each method relaxes the defect itself, on one fixed lattice. A mode counts as local only outside the host's phonon bands, so a defect with none may still vibrate faster than one whose mode lies in a gap between them. Another method's value is for the mode that is highest in r²SCAN, though it may not be that method's own highest. It's r²SCAN's value times their ratio, which may be from a smaller cell or fewer k-points. A small v is a vacancy. For modes of H, r²SCAN passed a check against 43 measured lines, mostly stretches, in Si, Ge, III–V and II–VI compounds and oxides. Taking the anharmonic fundamental where one is given, it was 3.3% off on average and 12% at worst, and its changes between defects in one host were 15% off, with the right sign in all 61 that were over 3%. Ten of those stretches have only a harmonic value, which was 5% too high on average. With the same anharmonic shifts, HSE06 was about 4% off (mostly too high), PBEsol 6% (mostly too low) and RPBE 3%."], "members": [{"member": "-1", "note": "In r²SCAN it lies 125% above the host's phonon bands. The light atom with the largest share is H (98%), which is nearest to Al at 1.59 Å and Al at 1.59 Å.", "r²SCAN": 2150.0, "HSE06": 2110.0, "PBEsol": 2038.0, "RPBE": 2107.0}, {"member": "+1", "note": "In r²SCAN it lies 61% above the host's phonon bands. The light atom with the largest share is H (97%), which is nearest to Al at 1.71 Å and Al at 2.13 Å. The H is substitutional.", "r²SCAN": 1542.0, "HSE06": 1535.0, "PBEsol": 1492.0, "RPBE": 1549.0}], "agreement": {"margin": 10.0, "all methods": {"on_each_member's_sign": {"agree": 2, "disagree": 0}, "on_each_pair's_order": {"agree": 1, "disagree": 0}}, "HSE06 against r²SCAN": {"on_each_member's_sign": {"agree": 2, "disagree": 0}, "on_each_pair's_order": {"agree": 1, "disagree": 0}, "mean_difference": -23.5, "mean_absolute_difference_as_percent_of_the_mean_size": 1.3, "mean_absolute_difference_in_changes_between_members_as_percent_of_their_mean_size": 5.4}, "PBEsol against r²SCAN": {"on_each_member's_sign": {"agree": 2, "disagree": 0}, "on_each_pair's_order": {"agree": 1, "disagree": 0}, "mean_difference": -81.0, "mean_absolute_difference_as_percent_of_the_mean_size": 4.4, "mean_absolute_difference_in_changes_between_members_as_percent_of_their_mean_size": 10.2}, "RPBE against r²SCAN": {"on_each_member's_sign": {"agree": 2, "disagree": 0}, "on_each_pair's_order": {"agree": 1, "disagree": 0}, "mean_difference": -18.0, "mean_absolute_difference_as_percent_of_the_mean_size": 1.4, "mean_absolute_difference_in_changes_between_members_as_percent_of_their_mean_size": 8.2}}}]}